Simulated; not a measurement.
{"material": "amorphous Si₆₃Mg₂₄La₁₃ oxynitride with 38% N", "family": "silicate, aluminate and oxynitride glasses", "design": {"Al": 0, "Mg": 24, "Sr": 0, "La": 13, "Y": 0, "Sc": 0, "Ta": 0, "Ti": 0, "nitrogen": 38}, "nominal_atomic_percent": {"Si": 25.99, "Mg": 9.9, "La": 5.36, "O": 36.43, "N": 22.33}, "method": "One small cell of this glass, which a learned potential quenched from the melt. r²SCAN in the DFT code relaxed the atoms without spin, in a cell whose volume the potential had set, and HSE06 was run on the result. A gap lies between a cell's highest filled and lowest empty levels at Γ, so tail and defect states count. The formation energy is from the elements' crystals and O₂ and N₂ molecules, with no correction. The quench is many orders of magnitude faster than any real melt's, and the glass has no hydrogen or pores, so a deposited film may be denser or lighter. This composition may crystallise, unmix or lose nitrogen when it is really melted.", "check_against_measurements": "None of these values has been checked against measurements.", "atoms_in_the_cell": {"La": 5, "Mg": 7, "N": 17, "O": 29, "Si": 20}, "shows_crystalline_order": false, "formation_energy_ev_per_atom": -2.327, "r2scan_gap_ev": 3.563, "hse06_gap_ev": 4.456, "relaxation": {"converged": true, "steps": 10, "energy_change_ev": -0.152, "largest_force_left_ev_per_angstrom": 0.03}, "structure_from_the_learned_potential": {"cubic_cell_side_angstrom": 10.013, "positions_angstrom": {"La": [[8.179, 0.606, 2.451], [1.07, 0.863, 4.969], [9.407, 1.769, 9.075], [2.05, 0.117, 1.181], [4.449, 2.156, 7.499]], "Mg": [[4.515, 9.816, 4.667], [2.879, 6.836, 3.08], [1.825, 4.59, 8.09], [0.529, 5.669, 0.644], [9.349, 8.165, 7.414], [7.911, 7.76, 0.095], [5.357, 7.81, 1.911]], "N": [[4.737, 6.571, 8.994], [3.717, 5.85, 4.69], [5.121, 3.952, 0.495], [3.014, 0.574, 3.427], [7.601, 8.867, 6.287], [5.206, 2.557, 2.83], [7.722, 3.309, 2.05], [3.134, 8.452, 8.546], [4.24, 1.213, 0.049], [2.703, 2.661, 1.655], [2.462, 3.414, 4.002], [8.213, 4.397, 6.825], [8.896, 4.887, 4.162], [7.015, 3.164, 5.104], [5.749, 9.459, 8.443], [7.135, 1.565, 7.465], [6.643, 6.29, 5.178]], "O": [[9.538, 2.173, 3.678], [4.631, 1.862, 5.222], [0.757, 6.848, 3.707], [6.312, 9.259, 1.064], [6.465, 6.492, 0.978], [9.524, 7.364, 1.365], [9.545, 2.033, 6.5], [4.847, 7.964, 3.812], [6.503, 0.575, 4.128], [7.07, 4.818, 9.108], [1.26, 5.194, 5.711], [9.211, 6.9, 5.773], [8.216, 7.973, 3.636], [8.402, 9.461, 8.754], [0.299, 4.065, 2.057], [8.73, 6.706, 8.594], [9.891, 0.951, 1.011], [3.183, 3.968, 6.667], [9.828, 4.382, 9.021], [1.409, 0.509, 8.834], [3.036, 0.441, 6.681], [2.85, 3.271, 9.071], [1.926, 6.15, 9.349], [3.377, 7.72, 1.196], [0.954, 8.978, 6.742], [0.31, 9.325, 3.096], [6.738, 1.623, 0.442], [2.302, 5.414, 1.926], [4.792, 7.867, 6.388]], "Si": [[9.024, 3.584, 3.013], [7.552, 4.797, 5.274], [4.984, 6.849, 5.062], [5.963, 2.104, 4.307], [8.492, 5.112, 8.352], [3.173, 7.117, 9.653], [6.228, 2.969, 1.459], [8.019, 2.641, 6.483], [5.686, 0.354, 0.002], [3.731, 2.845, 0.317], [7.784, 7.639, 5.224], [9.706, 7.853, 2.901], [2.118, 9.568, 7.72], [0.071, 5.856, 4.86], [2.791, 4.587, 5.244], [7.245, 9.86, 7.582], [4.741, 8.094, 8.015], [5.797, 5.467, 9.905], [3.509, 2.17, 3.171], [1.915, 3.954, 2.427]]}}, "structure_relaxed_by_dft": {"cubic_cell_side_angstrom": 10.013, "positions_angstrom": {"La": [[8.163, 0.619, 2.411], [1.058, 0.858, 4.979], [9.428, 1.793, 9.066], [2.059, 0.15, 1.182], [4.452, 2.137, 7.479]], "Mg": [[4.504, 9.838, 4.638], [2.913, 6.773, 3.062], [1.858, 4.632, 8.134], [0.531, 5.649, 0.674], [9.351, 8.195, 7.407], [7.884, 7.79, 0.065], [5.37, 7.812, 1.917]], "N": [[4.739, 6.572, 9.031], [3.75, 5.806, 4.696], [5.132, 3.949, 0.495], [2.973, 0.571, 3.446], [7.635, 8.869, 6.292], [5.212, 2.553, 2.802], [7.735, 3.247, 2.055], [3.15, 8.465, 8.581], [4.241, 1.218, 10.008], [2.72, 2.636, 1.681], [2.428, 3.418, 4.017], [8.194, 4.384, 6.842], [8.896, 4.866, 4.173], [7.0, 3.169, 5.102], [5.765, 9.449, 8.447], [7.081, 1.572, 7.435], [6.648, 6.296, 5.178]], "O": [[9.523, 2.146, 3.677], [4.526, 1.968, 5.093], [0.746, 6.825, 3.663], [6.3, 9.254, 1.051], [6.475, 6.488, 0.996], [9.507, 7.363, 1.353], [9.515, 2.016, 6.49], [4.84, 7.959, 3.833], [6.47, 0.596, 4.168], [7.087, 4.825, 9.123], [1.267, 5.232, 5.706], [9.223, 6.9, 5.763], [8.224, 7.97, 3.635], [8.408, 9.493, 8.734], [0.292, 4.053, 2.074], [8.696, 6.734, 8.554], [9.916, 0.953, 0.985], [3.139, 3.958, 6.692], [9.831, 4.424, 9.024], [1.424, 0.54, 8.783], [3.094, 0.383, 6.657], [2.867, 3.305, 9.09], [1.913, 6.191, 9.383], [3.384, 7.7, 1.234], [0.986, 8.959, 6.749], [0.324, 9.317, 3.069], [6.751, 1.608, 0.444], [2.307, 5.373, 1.907], [4.797, 7.829, 6.421]], "Si": [[9.022, 3.56, 3.028], [7.539, 4.795, 5.291], [4.985, 6.842, 5.076], [5.948, 2.125, 4.286], [8.49, 5.136, 8.346], [3.188, 7.125, 9.679], [6.231, 2.966, 1.454], [7.998, 2.631, 6.472], [5.688, 0.362, 10.011], [3.738, 2.845, 0.333], [7.79, 7.64, 5.227], [9.701, 7.858, 2.883], [2.141, 9.566, 7.715], [0.069, 5.86, 4.841], [2.779, 4.576, 5.26], [7.234, 9.876, 7.578], [4.752, 8.084, 8.043], [5.813, 5.462, 9.923], [3.537, 2.167, 3.264], [1.912, 3.92, 2.431]]}}, "run_times": ["a learned potential's quench at 7 K/ps in LAMMPS, 4 melts to a run, 4 runs (398 to 402 atoms): 3,712 to 5,702 s each on 4 vCPUs (AMD EPYC, Intel Xeon).", "a learned potential's quench of 6 small cells in LAMMPS (80 atoms): 349 s on 4 vCPUs (AMD EPYC).", "r²SCAN relaxation, 6 runs (78 to 80 atoms): 30 to 137 s each on 16 vCPUs (AMD EPYC, Intel Xeon).", "r²SCAN single point, 6 runs (78 to 80 atoms): 6 to 21 s each on 16 vCPUs (AMD EPYC, Intel Xeon).", "HSE06 single point, 6 runs (78 to 80 atoms): 13 to 31 s each on 16 vCPUs (AMD EPYC, Intel Xeon)."]}